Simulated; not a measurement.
{"formula": "NbTe2", "space_group": "P6_3/mmc", "property": "a calculation that gave no result", "of": {"calculation": "magnetocrystalline anisotropy", "settings": {"functional": "r2SCAN", "self-consistent": false}}, "method": {"name": "magnetocrystalline anisotropy, for the crystal as relaxed in r²SCAN+rVV10", "program": "dft"}, "notes": ["The remaining notes are on the crystal's structure and ground state.", "r²SCAN+rVV10 can give a metal moments that are too large, or that the real one lacks, and can choose the wrong order."], "caution": "The crystal's structure or ground state is in some doubt; see the notes after the results.", "structure": {"cell": {"a": 3.702, "c": 14.075}, "sites": [["Nb", "2c", "1/3", "2/3", 0.25], ["Te", "4f", "1/3", "2/3", 0.6204]], "relaxed_in": "r²SCAN+rVV10", "starting_structure": "a guess, made by putting other elements into another crystal's structure, and relaxing or resizing it with learned potentials"}, "ground_state": {"method": "r²SCAN+rVV10", "program": "dft", "energy_above_hull_meV_per_atom": 0, "magnetic_order": "ferromagnetic", "kind_of_order_is_decided_in_this_method": false}, "notes_on_the_results": {"notes": ["The anisotropy is not settled, since the spins' response to spin–orbit coupling could not be solved.", "The remaining notes are on the crystal's structure and ground state.", "The magnetic order is undecided, since the lowest states are too close to rank with confidence."]}, "run_times": {"this_calculation": ["r²SCAN single point with force-theorem magnetic anisotropy, stopped by an error (6 atoms, 300 k-points, spin-polarised): 13 s on 16 vCPUs (AMD EPYC)."]}}